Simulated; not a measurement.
{"series": "The slip by 1/3[-1 2 -1 0] on (1 0 -1 0) in wurtzite crystals", "what_changes": "the crystal", "about": "These values are gathered from the members' own records, and the series may have further members that aren't given here. A pair of members is compared in the methods that have both. The methods disagree on it if two put it in opposite orders, each by more than any stated margin, and it's otherwise too close to tell if one is within that margin. Signs are counted likewise. A percentage is null where the mean size is within the margin. Agreement between methods doesn't show that they're right.", "quantities": [{"quantity": "the highest energy on the straight path, in mJ/m²", "methods_and_checks": ["r²SCAN relaxed a member in the DFT code, with plane waves and PAW, and any other functional is a single point on that structure, scaled to its own volume but for HSE06 and TASK. The energy of slip hasn't been checked against measurements."], "members": [{"member": "BeO", "r2SCAN": 2681.0, "HSE06": 2704.0, "PBEsol": 2567.0, "LDA": 2733.0}, {"member": "BN", "note": "The free path has a cusp or a jump between two of its points, so its true top may lie between them.", "r2SCAN": 5782.0, "HSE06": 6114.0, "PBEsol": 5940.0, "LDA": 6244.0}, {"member": "AlN", "r2SCAN": 2767.0, "HSE06": 2760.0, "PBEsol": 2468.0, "LDA": 2570.0}, {"member": "SiC", "r2SCAN": 4264.0, "HSE06": 4346.0, "PBEsol": 3847.0, "LDA": 3970.0}, {"member": "ZnO", "r2SCAN": 1151.0, "HSE06": 1212.0, "PBEsol": 1095.0, "LDA": 1162.0}, {"member": "ZnS", "r2SCAN": 929.0, "HSE06": 890.0, "PBEsol": 911.0, "LDA": 980.0}, {"member": "GaN", "r2SCAN": 2539.0, "HSE06": 2599.0, "PBEsol": 2369.0, "LDA": 2503.0}, {"member": "GaP", "r2SCAN": 1536.0, "HSE06": 1522.0, "PBEsol": 1373.0, "LDA": 1433.0}, {"member": "GaAs", "r2SCAN": 1288.0, "HSE06": 1281.0, "PBEsol": 1126.0, "LDA": 1184.0}, {"member": "CdS", "r2SCAN": 566.0, "HSE06": 612.0, "PBEsol": 561.0, "LDA": 585.0}, {"member": "CdSe", "r2SCAN": 507.0, "HSE06": 540.0, "PBEsol": 492.0, "LDA": 517.0}, {"member": "InN", "note": "In HSE06 the DFT code warned of gap_may_close. That is a numerical caution on a cell with little or no gap, and not a finding.", "r2SCAN": 1496.0, "HSE06": 1637.0, "PBEsol": 1409.0, "LDA": 1480.0}, {"member": "InP", "r2SCAN": 1016.0, "HSE06": 1063.0, "PBEsol": 913.0, "LDA": 950.0}, {"member": "InAs", "note": "In HSE06 the DFT code warned of gap_may_close. That is a numerical caution on a cell with little or no gap, and not a finding.", "r2SCAN": 865.0, "HSE06": 899.0, "PBEsol": 753.0, "LDA": 789.0}], "agreement": {"margin": 5.0, "all methods": {"on_each_member's_sign": {"agree": 14, "disagree": 0}, "on_each_pair's_order": {"agree": 87, "disagree": 4}}, "HSE06 against r2SCAN": {"on_each_member's_sign": {"agree": 14, "disagree": 0}, "on_each_pair's_order": {"agree": 89, "disagree": 2}, "mean_difference": 56.6, "mean_absolute_difference_as_percent_of_the_mean_size": 3.4, "mean_absolute_difference_in_changes_between_members_as_percent_of_their_mean_size": 5.4}, "PBEsol against r2SCAN": {"on_each_member's_sign": {"agree": 14, "disagree": 0}, "on_each_pair's_order": {"agree": 88, "disagree": 2, "too_close_to_tell": 1}, "mean_difference": -112.0, "mean_absolute_difference_as_percent_of_the_mean_size": 6.9, "mean_absolute_difference_in_changes_between_members_as_percent_of_their_mean_size": 9.3}, "LDA against r2SCAN": {"on_each_member's_sign": {"agree": 14, "disagree": 0}, "on_each_pair's_order": {"agree": 88, "disagree": 3}, "mean_difference": -20.5, "mean_absolute_difference_as_percent_of_the_mean_size": 5.5, "mean_absolute_difference_in_changes_between_members_as_percent_of_their_mean_size": 10.5}}}, {"quantity": "the highest energy on the path that relaxes sideways, in mJ/m²", "methods_and_checks": ["r²SCAN relaxed a member in the DFT code, with plane waves and PAW, and any other functional is a single point on that structure, scaled to its own volume but for HSE06 and TASK. The energy of slip hasn't been checked against measurements."], "members": [{"member": "BeO", "r2SCAN": 2467.0, "HSE06": 2447.0, "PBEsol": 2432.0, "LDA": 2642.0}, {"member": "BN", "note": "The free path has a cusp or a jump between two of its points, so its true top may lie between them.", "r2SCAN": 4050.0, "HSE06": 4270.0, "PBEsol": 4376.0, "LDA": 4725.0}, {"member": "ZnS", "r2SCAN": 799.0, "HSE06": 758.0, "PBEsol": 809.0, "LDA": 907.0}, {"member": "GaP", "r2SCAN": 1342.0, "HSE06": 1330.0, "PBEsol": 1289.0, "LDA": 1374.0}, {"member": "GaAs", "r2SCAN": 1057.0, "HSE06": 1050.0, "PBEsol": 1005.0, "LDA": 1089.0}, {"member": "CdS", "r2SCAN": 552.0, "HSE06": 588.0, "PBEsol": 548.0, "LDA": 577.0}, {"member": "CdSe", "r2SCAN": 471.0, "HSE06": 485.0, "PBEsol": 465.0, "LDA": 507.0}, {"member": "InP", "r2SCAN": 961.0, "HSE06": 993.0, "PBEsol": 882.0, "LDA": 928.0}, {"member": "InAs", "note": "In HSE06 the DFT code warned of gap_may_close. That is a numerical caution on a cell with little or no gap, and not a finding.", "r2SCAN": 781.0, "HSE06": 798.0, "PBEsol": 709.0, "LDA": 760.0}], "agreement": {"margin": 5.0, "all methods": {"on_each_member's_sign": {"agree": 9, "disagree": 0}, "on_each_pair's_order": {"agree": 35, "disagree": 1}}, "HSE06 against r2SCAN": {"on_each_member's_sign": {"agree": 9, "disagree": 0}, "on_each_pair's_order": {"agree": 35, "disagree": 1}, "mean_difference": 26.6, "mean_absolute_difference_as_percent_of_the_mean_size": 3.2, "mean_absolute_difference_in_changes_between_members_as_percent_of_their_mean_size": 6.2}, "PBEsol against r2SCAN": {"on_each_member's_sign": {"agree": 9, "disagree": 0}, "on_each_pair's_order": {"agree": 36, "disagree": 0}, "mean_difference": 3.89, "mean_absolute_difference_as_percent_of_the_mean_size": 5.1, "mean_absolute_difference_in_changes_between_members_as_percent_of_their_mean_size": 9.4}, "LDA against r2SCAN": {"on_each_member's_sign": {"agree": 9, "disagree": 0}, "on_each_pair's_order": {"agree": 36, "disagree": 0}, "mean_difference": 114.0, "mean_absolute_difference_as_percent_of_the_mean_size": 9.1, "mean_absolute_difference_in_changes_between_members_as_percent_of_their_mean_size": 16.7}}}]}